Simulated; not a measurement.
{"property": "segregation of a dopant, solute or vacancy to a planar fault", "host": "Al", "host_structure": "fcc", "fault": "top of the slip by 1/6[1 1 -2] on (1 1 1)", "guest": "Bi on a site of Al", "series": ["Guests on sites of Al at the top of the slip by 1/6[1 1 -2] on (1 1 1) in fcc Al"], "definition": "A segregation energy is that of the cell with the guest at a site, less that with it at the reference, 10.4 Å from the fault's middle. A negative one means that the fault binds the guest. The crystal has slipped by 0.62 of the vector, where its energy is highest, so a negative one lowers the barrier to slip.", "method": "r²SCAN in our DFT code, with plane waves and PAW, in a fixed periodic cell of 120 sites, in which the faults lie 23 Å apart and the guest 9.8 Å from its images. The learned potential PET-MAD, which knows no charge, relaxed 15 starts, with the guest or its neighbours pushed off each site. r²SCAN relaxed every atom, from each ideal site, keeping each start's symmetry, with each atomic plane's centre held sideways. The plane waves faded out smoothly about a cutoff of 330 eV, with Gaussian smearing of 0.2 eV, and energies are taken to zero width. It was relaxed on 4×4×2 k-points, and its energy is on 10×10×3. Our DFT code's search for lower electronic states ran on each final structure, on the coarser mesh, and included magnetic ones. PBEsol and RPBE repeated the main sites as single points on r²SCAN's structures, at 300 and 300 eV. The structures were scaled by 1.005 for PBEsol and 1.018 for RPBE, which brings the pure host to that functional's own volume. As one of a random few per cent, r²SCAN's single points were repeated in VASP 6.6.1, at 520 eV and from our DFT code's moments, on the coarser mesh and with our DFT code's change to the finer one added. There is no spin–orbit coupling, and no vibration or temperature. Neighbours are listed out to 3.45 Å, or to 1.22 times the nearest one's distance if that is more.", "known_errors": "These segregation energies haven't been checked against measurements. Wider or longer cells, or denser k-meshes, moved the energies of ten substitutional solutes in nonmagnetic elemental metals by 0.005 eV (5%) on average, and at most by 0.02. Larger cells weren't tried in compounds. A search with three times the starts and no symmetry changed one of 13 cases drawn at random, none of them an interstitial, by over 0.01 eV. That was Ni in TiN, by 0.06, which can leave its site in several directions. A metal's expansion is an estimate, corrected by the finer mesh's stress and a guessed stiffness, and can differ by 0.05 Å from its relaxed structure's.", "segregation_energy_on_the_site_nearest_the_fault's_middle_eV": {"r2SCAN": -0.263, "PBEsol": -0.24, "RPBE": -0.241, "r2SCAN in VASP": -0.264}, "agreement": "The methods agree on the sign. They span 0.024, or 10% of their mean size.", "sites": [{"height_ang": -1.19, "segregation_energy_eV": {"r2SCAN": -0.263, "PBEsol": -0.24, "RPBE": -0.241, "r2SCAN in VASP": -0.264}, "r2SCAN": {"without_the_guest": {"neighbours_ang": "2 Al at 2.783, 6 Al at 2.825, 3 Al at 2.832, 1 Al at 3.283"}, "neighbours_ang": "4 Al at 2.934, 2 Al at 2.944, 2 Al at 2.962, 2 Al at 2.994, 1 Al at 3.006, 1 Al at 3.314, 1 Al at 3.533", "move_off_the_site_ang": 0.04, "segregation_on_the_coarser_mesh_eV": -0.227}}, {"height_ang": -3.51, "segregation_energy_eV": {"r2SCAN": -0.039, "PBEsol": -0.035, "RPBE": -0.036, "r2SCAN in VASP": -0.04}, "r2SCAN": {"without_the_guest": {"neighbours_ang": "9 Al at 2.824, 3 Al at 2.832"}, "neighbours_ang": "4 Al at 2.940, 2 Al at 2.944, 3 Al at 2.975, 2 Al at 2.992, 1 Al at 3.001", "move_off_the_site_ang": 0.0, "segregation_on_the_coarser_mesh_eV": -0.019}}, {"height_ang": -5.82, "segregation_energy_eV": {"r2SCAN": -0.024}, "r2SCAN": {"without_the_guest": {"neighbours_ang": "12 Al at 2.825"}, "neighbours_ang": "6 Al at 2.941, 3 Al at 2.972, 3 Al at 2.979", "move_off_the_site_ang": 0.0, "segregation_on_the_coarser_mesh_eV": -0.016}}, {"height_ang": -8.12, "segregation_energy_eV": {"r2SCAN": -0.002}, "r2SCAN": {"without_the_guest": {"neighbours_ang": "12 Al at 2.826"}, "neighbours_ang": "6 Al at 2.942, 6 Al at 2.972", "move_off_the_site_ang": 0.0, "segregation_on_the_coarser_mesh_eV": 0.002}}, {"height_ang": -10.43, "role": "the reference", "stands_at_eV": 0.0, "r2SCAN": {"without_the_guest": {"neighbours_ang": "12 Al at 2.826"}, "neighbours_ang": "6 Al at 2.942, 3 Al at 2.969, 3 Al at 2.974", "move_off_the_site_ang": 0.0}}], "change_in_the_fault's_energy_for_each_percent_of_those_sites_mJ_per_m2": {"about": "It's an estimate for dilute guests spread at random, with no segregation. One part sums the energies on the 6 atomic planes of Al nearest the fault, and is uncertain by about 0.7, from the reference alone. The other is from the fault's own stress, as each per cent changes the lattice by +0.394%, taken as alike along all axes.", "r2SCAN": -15.3, "its_parts": {"from_the_sites": -15.1, "from_the_lattice": -0.2}}, "relaxation_volume_at_the_reference_from_the_cell's_pressure_r2SCAN_ang3": 18.9, "clean_fault_r2SCAN": {"energy_mJ_per_m2": 218, "expansion_along_the_normal_ang": 0.09, "volume_for_each_site_ang3": 16.02}, "perfect_crystal_r2SCAN": {"space_group": "Fm-3m (225)", "unstrained_cell_to_which_the_indices_refer": {"a_ang": 3.995, "b_ang": 3.995, "c_ang": 3.995, "alpha": 90.0, "beta": 90.0, "gamma": 90.0}, "bulk_modulus_at_fixed_shape_and_sites_GPa": 92}, "structures_r2SCAN": {"about": "The atoms are those nearest the guest, in Å from it, with z along the fault's normal.", "cell_ang": [[8.475, -4.893, 0.0], [0.0, 9.786, 0.0], [-0.537, 1.321, 23.177]], "at_a_height_of_-1.19_ang": ["Bi 0.000 0.000 0.000", "Al 1.464 -2.541 -0.017", "Al -0.580 1.371 2.528", "Al 0.898 -1.187 2.528", "Al -1.468 2.540 -0.019", "Al 2.943 -0.010 -0.054", "Al 1.461 2.555 -0.054", "Al -1.512 -2.546 -0.038", "Al -2.961 -0.035 -0.038", "Al -0.013 1.693 -2.469", "Al 1.460 -0.857 -2.469", "Al -1.485 -0.856 -2.469", "Al -1.981 -1.143 2.399", "Al 2.272 1.312 2.367", "Al 2.793 1.613 -2.375", "Al -0.012 -3.242 -2.356", "Al -2.813 1.612 -2.356", "Al -0.537 -3.566 2.363", "Al -3.357 1.318 2.363", "Al 3.688 -1.139 2.368", "Al 0.857 3.765 2.368", "Al -0.556 -0.321 4.733", "Al 4.210 2.431 -0.051", "Al 2.295 -3.597 2.392", "Al -1.968 3.787 2.391", "Al -0.015 4.897 -0.039", "Al 4.233 -2.460 -0.038", "Al 2.837 -3.275 -2.379", "Al -1.418 4.095 -2.380", "Al 4.250 -0.842 -2.388"], "at_the_reference": ["Bi 0.000 0.000 0.000", "Al 1.469 2.547 -0.005", "Al 2.940 -0.001 -0.004", "Al 1.469 -2.549 -0.003", "Al -1.472 2.547 -0.004", "Al -1.472 -2.548 -0.003", "Al -2.943 -0.001 -0.003", "Al 1.477 0.852 2.429", "Al -0.002 -1.707 2.429", "Al -1.480 0.851 2.429", "Al 1.475 -0.852 -2.438", "Al -0.001 1.703 -2.437", "Al -1.478 -0.853 -2.437", "Al 2.805 -1.622 2.310", "Al -0.001 3.240 2.310", "Al -2.807 -1.621 2.310", "Al 2.805 1.619 -2.321", "Al -0.002 -3.242 -2.320", "Al -2.807 1.620 -2.320", "Al 4.236 2.445 -0.004", "Al -0.001 4.892 -0.004", "Al 4.236 -2.447 -0.004", "Al 2.848 3.272 2.326", "Al -2.850 3.272 2.327", "Al 1.408 -4.104 2.328", "Al -4.260 0.831 2.326", "Al 4.257 -0.832 -2.337", "Al -1.411 4.103 -2.338", "Al 2.848 -3.273 -2.337", "Al -2.850 -3.273 -2.337"]}, "run_times": ["r²SCAN relaxation of the perfect crystal, in our DFT code (1 atoms): 9 s on 8 vCPUs (AMD EPYC).", "r²SCAN single points of the perfect crystal, in our DFT code (10 atoms): 59 s on 8 vCPUs (AMD EPYC).", "r²SCAN relaxations and single points along a slip, in our DFT code, 2 runs (10 atoms): 62 to 598 s each on 16 vCPUs (AMD EPYC).", "a search of a guest's sites and forms on the learned potential PET-MAD (120 atoms): 46 s on 16 vCPUs (Intel Xeon).", "r²SCAN runs of the wide cell without a guest, in our DFT code, 2 runs (120 atoms): 200 to 218 s each on 16 vCPUs (AMD EPYC, AMD EPYC 9755).", "r²SCAN relaxation and single point of a guest at one site, in our DFT code, 5 runs (120 atoms): 429 to 1,518 s each on 16 vCPUs (AMD EPYC, Intel Xeon).", "PBEsol search for the perfect crystal's volume, in our DFT code (1 atoms): 4 s on 8 vCPUs (AMD EPYC).", "PBEsol single points on r²SCAN's structures, in our DFT code, 3 runs (120 atoms): 403 to 717 s each on 16 vCPUs (AMD EPYC 9755, Intel Xeon).", "RPBE search for the perfect crystal's volume, in our DFT code (1 atoms): 5 s on 8 vCPUs (AMD EPYC).", "RPBE single points on r²SCAN's structures, in our DFT code, 3 runs (120 atoms): 350 to 739 s each on 16 vCPUs (Intel Xeon, Intel Xeon 6975P-C)."]}